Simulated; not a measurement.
{"series": "Diffusion of Ga along interfaces of Rh (fcc)", "what_changes": "the liner or cap", "about": "These values are gathered from the members' own records, and the series may have further members that aren't given here. A pair of members is compared in the methods that have both. The methods disagree on it if two put it in opposite orders, each by more than any stated margin, and it's otherwise too close to tell if one is within that margin. Signs are counted likewise. A percentage is null where the mean size is within the margin. Agreement between methods doesn't show that they're right.", "quantities": [{"quantity": "activation energy in the easiest direction, in eV", "methods_and_checks": ["r²SCAN forms and saddles in the DFT code, from a learned potential's search, with the other methods as single points on those structures, scaled to their own lattices. They're at 0 K, with one defect in a small periodic cell. Each activation energy counts from the lowest state in its own cell, so an interface that binds the mover can have a higher one than the crystal and still carry more. H, B, C, N and O were made to travel only as interstitials. Guests weren't tried inside the liner or cap. This sort missed its lab check, of activation energies along wires' interfaces. Differences between liners or caps were off by 0.39 eV, or 128% of their measured size. Real liners and caps are often amorphous, and ours are crystals."], "members": [{"member": "coincidence interface of Rh(111) with O-terminated α-quartz SiO2(0001)", "r²SCAN": 1.75, "PBEsol": 2.0, "RPBE": 2.01}, {"member": "coincidence interface of Rh(111) with Ti-terminated TiN(111)", "note": "For Ga in place of Rh, with one Rh vacancy, at the interface: the host can rebuild around it into a structure that is 0.69 eV lower in r²SCAN, at the relaxations' settings. That was set aside, so its forms here are only metastable, and a route through rebuilt ones might have a lower top.", "r²SCAN": 3.07, "PBEsol": 3.43, "RPBE": 2.87}, {"member": "coincidence interface of Rh(111) with β-Si3N4(0001)", "r²SCAN": 2.76, "PBEsol": 2.92, "RPBE": 2.53}], "agreement": {"margin": 0.05, "all methods": {"on_each_member's_sign": {"agree": 3, "disagree": 0}, "on_each_pair's_order": {"agree": 3, "disagree": 0}}, "PBEsol against r²SCAN": {"on_each_member's_sign": {"agree": 3, "disagree": 0}, "on_each_pair's_order": {"agree": 3, "disagree": 0}, "mean_difference": 0.257, "mean_absolute_difference_as_percent_of_the_mean_size": 10.2, "mean_absolute_difference_in_changes_between_members_as_percent_of_their_mean_size": 15.2}, "RPBE against r²SCAN": {"on_each_member's_sign": {"agree": 3, "disagree": 0}, "on_each_pair's_order": {"agree": 3, "disagree": 0}, "mean_difference": -0.0567, "mean_absolute_difference_as_percent_of_the_mean_size": 9.1, "mean_absolute_difference_in_changes_between_members_as_percent_of_their_mean_size": 37.1}}}, {"quantity": "segregation energy of the lowest state, in eV (negative where it's bound)", "methods_and_checks": ["r²SCAN forms and saddles in the DFT code, from a learned potential's search, with the other methods as single points on those structures, scaled to their own lattices. They're at 0 K, with one defect in a small periodic cell. Each activation energy counts from the lowest state in its own cell, so an interface that binds the mover can have a higher one than the crystal and still carry more. H, B, C, N and O were made to travel only as interstitials. Guests weren't tried inside the liner or cap. This sort missed its lab check, of activation energies along wires' interfaces. Differences between liners or caps were off by 0.39 eV, or 128% of their measured size. Real liners and caps are often amorphous, and ours are crystals."], "members": [{"member": "coincidence interface of Rh(111) with O-terminated α-quartz SiO2(0001)", "r²SCAN": -0.86, "PBEsol": -0.83, "RPBE": -1.13}, {"member": "coincidence interface of Rh(111) with Ti-terminated TiN(111)", "note": "For Ga in place of Rh, with one Rh vacancy, at the interface: the host can rebuild around it into a structure that is 0.69 eV lower in r²SCAN, at the relaxations' settings. That was set aside, so its forms here are only metastable, and a route through rebuilt ones might have a lower top.", "r²SCAN": -0.08, "PBEsol": -0.11, "RPBE": -0.1}, {"member": "coincidence interface of Rh(111) with β-Si3N4(0001)", "r²SCAN": -0.57, "PBEsol": -0.67, "RPBE": -0.56}], "agreement": {"margin": 0.05, "all methods": {"on_each_member's_sign": {"agree": 3, "disagree": 0}, "on_each_pair's_order": {"agree": 3, "disagree": 0}}, "PBEsol against r²SCAN": {"on_each_member's_sign": {"agree": 3, "disagree": 0}, "on_each_pair's_order": {"agree": 3, "disagree": 0}, "mean_difference": -0.0333, "mean_absolute_difference_as_percent_of_the_mean_size": 10.6, "mean_absolute_difference_in_changes_between_members_as_percent_of_their_mean_size": 16.7}, "RPBE against r²SCAN": {"on_each_member's_sign": {"agree": 3, "disagree": 0}, "on_each_pair's_order": {"agree": 3, "disagree": 0}, "mean_difference": -0.0933, "mean_absolute_difference_as_percent_of_the_mean_size": 19.9, "mean_absolute_difference_in_changes_between_members_as_percent_of_their_mean_size": 35.9}}}, {"quantity": "activation energy in the easiest direction less the perfect crystal's, in eV", "methods_and_checks": ["r²SCAN forms and saddles in the DFT code, from a learned potential's search, with the other methods as single points on those structures, scaled to their own lattices. They're at 0 K, with one defect in a small periodic cell. Each activation energy counts from the lowest state in its own cell, so an interface that binds the mover can have a higher one than the crystal and still carry more. H, B, C, N and O were made to travel only as interstitials. Guests weren't tried inside the liner or cap. This sort missed its lab check, of activation energies along wires' interfaces. Differences between liners or caps were off by 0.39 eV, or 128% of their measured size. Real liners and caps are often amorphous, and ours are crystals."], "members": [{"member": "coincidence interface of Rh(111) with O-terminated α-quartz SiO2(0001)", "r²SCAN": -1.61, "PBEsol": -1.71, "RPBE": -1.13}, {"member": "coincidence interface of Rh(111) with Ti-terminated TiN(111)", "note": "For Ga in place of Rh, with one Rh vacancy, at the interface: the host can rebuild around it into a structure that is 0.69 eV lower in r²SCAN, at the relaxations' settings. That was set aside, so its forms here are only metastable, and a route through rebuilt ones might have a lower top.", "r²SCAN": -0.29, "PBEsol": -0.28, "RPBE": -0.26}, {"member": "coincidence interface of Rh(111) with β-Si3N4(0001)", "r²SCAN": -0.61, "PBEsol": -0.79, "RPBE": -0.6}], "agreement": {"margin": 0.05, "all methods": {"on_each_member's_sign": {"agree": 3, "disagree": 0}, "on_each_pair's_order": {"agree": 3, "disagree": 0}}, "PBEsol against r²SCAN": {"on_each_member's_sign": {"agree": 3, "disagree": 0}, "on_each_pair's_order": {"agree": 3, "disagree": 0}, "mean_difference": -0.09, "mean_absolute_difference_as_percent_of_the_mean_size": 11.6, "mean_absolute_difference_in_changes_between_members_as_percent_of_their_mean_size": 14.4}, "RPBE against r²SCAN": {"on_each_member's_sign": {"agree": 3, "disagree": 0}, "on_each_pair's_order": {"agree": 3, "disagree": 0}, "mean_difference": 0.173, "mean_absolute_difference_as_percent_of_the_mean_size": 20.7, "mean_absolute_difference_in_changes_between_members_as_percent_of_their_mean_size": 35.6}}}, {"quantity": "activation energy of that mover's dilute flux in the easiest direction less the perfect crystal's, in eV (with the segregation energy counted)", "methods_and_checks": ["r²SCAN forms and saddles in the DFT code, from a learned potential's search, with the other methods as single points on those structures, scaled to their own lattices. They're at 0 K, with one defect in a small periodic cell. Each activation energy counts from the lowest state in its own cell, so an interface that binds the mover can have a higher one than the crystal and still carry more. H, B, C, N and O were made to travel only as interstitials. Guests weren't tried inside the liner or cap. This sort missed its lab check, of activation energies along wires' interfaces. Differences between liners or caps were off by 0.39 eV, or 128% of their measured size. Real liners and caps are often amorphous, and ours are crystals."], "members": [{"member": "coincidence interface of Rh(111) with O-terminated α-quartz SiO2(0001)", "r²SCAN": -2.48, "PBEsol": -2.54, "RPBE": -2.26}, {"member": "coincidence interface of Rh(111) with Ti-terminated TiN(111)", "note": "For Ga in place of Rh, with one Rh vacancy, at the interface: the host can rebuild around it into a structure that is 0.69 eV lower in r²SCAN, at the relaxations' settings. That was set aside, so its forms here are only metastable, and a route through rebuilt ones might have a lower top.", "r²SCAN": -0.37, "PBEsol": -0.39, "RPBE": -0.36}, {"member": "coincidence interface of Rh(111) with β-Si3N4(0001)", "r²SCAN": -1.18, "PBEsol": -1.46, "RPBE": -1.16}], "agreement": {"margin": 0.05, "all methods": {"on_each_member's_sign": {"agree": 3, "disagree": 0}, "on_each_pair's_order": {"agree": 3, "disagree": 0}}, "PBEsol against r²SCAN": {"on_each_member's_sign": {"agree": 3, "disagree": 0}, "on_each_pair's_order": {"agree": 3, "disagree": 0}, "mean_difference": -0.12, "mean_absolute_difference_as_percent_of_the_mean_size": 8.9, "mean_absolute_difference_in_changes_between_members_as_percent_of_their_mean_size": 12.3}, "RPBE against r²SCAN": {"on_each_member's_sign": {"agree": 3, "disagree": 0}, "on_each_pair's_order": {"agree": 3, "disagree": 0}, "mean_difference": 0.0833, "mean_absolute_difference_as_percent_of_the_mean_size": 6.2, "mean_absolute_difference_in_changes_between_members_as_percent_of_their_mean_size": 10.0}}}]}